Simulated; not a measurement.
{"formula": "Ra2Cu(OH)6", "space_group": "P2_1/c", "property": "magnetic ground state among collinear orders", "method": {"name": "r²SCAN", "program": "dft", "known_error": "On insulators without a U in our tests, it told rightly whether a magnet has a net moment or is an antiferromagnet in 124 of 135, missed measured ordered moments by 0.4 μB on average, and gave an order to 9 of 22 that really have none."}, "notes": ["The moments are spins alone, and a site's is that within a sphere whose radius is about 0.4 of its atom's shortest bond.", "A label such as O1 counts that element's sites, in the structure's order.", "The values with spin–orbit coupling rest on a further run, with no atom moved and the spins started along c. All the others leave it out.", "Nearly all the compounds of Ra from which the hull is built are copies of like elements' compounds, so a missing competing phase is likelier than usual."], "caution": "Some of these results are doubtful; see the notes after them.", "structure": {"cell": {"a": 6.155, "b": 6.661, "c": 10.231, "beta": 123.9}, "sites": [["Ra", "4e", 0.284, 0.0663, 0.7485], ["Cu", "2a", 0, 0, 0], ["O", "4e", 0.1412, 0.0256, 0.2238], ["O", "4e", 0.1876, 0.7456, 0.0368], ["O", "4e", 0.4588, 0.2568, 0.0599], ["H", "4e", 0.2671, 0.5803, 0.7872], ["H", "4e", 0.2741, 0.7423, 0.9805], ["H", "4e", 0.3623, 0.1406, 0.4812]], "relaxed_in": "r²SCAN", "starting_structure": "a guess, made by putting other elements into another crystal's structure, with its cell estimated from like compounds, by learned potentials and a fit to DFT's volumes"}, "values": {"magnetic_order": "ferromagnetic", "kind_of_order_is_decided_in_this_method": false, "net_moment_μB_per_formula_unit": 1.0, "magnetisation_T": 0.067, "site_moments_μB": {"Cu": 0.67, "O1": 0.04, "O2": 0.04}, "with_spin_orbit": {"sizes_of_spin_moments_μB": {"Cu": 0.67}, "net_spin_moment_μB_per_formula_unit": 1.0}, "without_it_on_the_same_k_points": {"sizes_of_spin_moments_μB": {"Cu": 0.67}, "net_spin_moment_μB_per_formula_unit": 1.0}, "list_of_orders": [{"order": "spins opposed in half of the Cu–Cu pairs at 6.10 Å, none at 6.15 Å and all at 6.66 Å", "energy_meV_per_magnetic_atom": -0.2}, {"order": "spins opposed in half of the Cu–Cu pairs at 6.10 Å, all at 6.15 Å and all at 6.66 Å", "energy_meV_per_magnetic_atom": -0.2}, {"order": "spins opposed in all of the Cu–Cu pairs at 6.10 Å, all at 6.15 Å and none at 6.66 Å", "energy_meV_per_magnetic_atom": -0.2}, {"order": "spins opposed in all of the Cu–Cu pairs at 6.10 Å, none at 6.15 Å and none at 6.66 Å", "energy_meV_per_magnetic_atom": -0.1}, {"order": "parallel spins", "energy_meV_per_magnetic_atom": 0}]}, "ground_state": {"method": "r²SCAN", "program": "dft", "energy_above_hull_meV_per_atom": 0}, "notes_on_the_results": {"notes": ["By their coarse meshes of k-points, the list's energies can be several meV off.", "The lowest orders that were compared lie within 1 meV per magnetic atom of each other, so in this method the crystal would order only below about 10 K, if at all, unless other pairs of spins couple more strongly.", "The magnetic order is undecided, since the lowest states are too close to rank with confidence. One of them has opposed spins and no net moment, and the values are for another.", "No state is clearly lower than this one, of those found from nine collinear starts. The list's distances and energies, per Cu, are from rougher runs with fewer k-points, on the structure relaxed from parallel spins. With the two compared states relaxed and with the full k-points, the lowest of them lies 0.1 meV per Cu below this state, which is too little to count. The gap depends on the order: in r²SCAN and on the same k-points, another state, with opposed spins and no net moment, has a gap that is 0.09 eV wider. The list leaves out further states, from −0.1 up.", "Without a U, the gap in r²SCAN of a compound with moments on an open d shell can be several times too narrow."]}}